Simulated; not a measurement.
{"series": "Adsorption of the monoaminosilanes on hydroxylated bixbyite Y₂O₃(111), with 3.1 bridging OH per nm²", "what_changes": "the amino group", "about": "These values are gathered from the members' own records, and the series may have further members that aren't given here. A pair of members is compared in the methods that have both. The methods disagree on it if two put it in opposite orders, each by more than any stated margin, and it's otherwise too close to tell if one is within that margin. Signs are counted likewise. A percentage is null where the mean size is within the margin. Agreement between methods doesn't show that they're right.", "quantities": [{"quantity": "adsorption energy, in eV", "methods_and_checks": ["Plane-wave PAW DFT, with one adsorbate in a periodic slab's cell. A learned potential proposed the poses, r²SCAN+rVV10 relaxed the best, and the other functionals took its lowest structure, which they relaxed again on metals and left as it was elsewhere, so another form may be lower in them. Each value is for the lowest structure found in which the adsorbate stays whole, counted from the clean slab and the free adsorbate, and is negative for binding. A member that reacted in every start, or in effect in its lowest structure, is missing. Reactions weren't searched for and no barrier was calculated, so a member with no remark on a lower product may be only metastable too. Members can also differ in their cell, as each one's coverage shows, and unlike surfaces in their slab's thickness and in how fully they're ended."], "members": [{"member": "SiH3(NMe2)", "note": "0.5 per nm²; Si bonded to the surface's O at 1.68 Å; its class is unchecked against measurements", "r²SCAN+rVV10": -1.57, "rev-vdW-DF2": -1.2, "RPBE-D3": -1.08, "HSE06-D3": -1.77, "ωB97M-V": -1.56}, {"member": "SiH3(NiPr2)", "note": "0.5 per nm²; Si bonded to the surface's O at 1.71 Å; its class is unchecked against measurements", "r²SCAN+rVV10": -1.46, "rev-vdW-DF2": -1.12, "RPBE-D3": -1.02, "HSE06-D3": -1.72, "ωB97M-V": -1.45}, {"member": "SiH3(NSi2H6)", "note": "0.5 per nm²; Si bonded to the surface's O at 1.75 Å; its class is unchecked against measurements", "r²SCAN+rVV10": -1.97, "rev-vdW-DF2": -1.46, "RPBE-D3": -1.15, "HSE06-D3": -2.37, "ωB97M-V": -1.92}], "agreement": {"margin": 0.05, "all methods": {"on_each_member's_sign": {"agree": 3, "disagree": 0}, "on_each_pair's_order": {"agree": 2, "disagree": 0, "too_close_to_tell": 1}}, "rev-vdW-DF2 against r²SCAN+rVV10": {"on_each_member's_sign": {"agree": 3, "disagree": 0}, "on_each_pair's_order": {"agree": 3, "disagree": 0}, "mean_difference": 0.407, "mean_absolute_difference_as_percent_of_the_mean_size": 24.4, "mean_absolute_difference_in_changes_between_members_as_percent_of_their_mean_size": 33.3}, "RPBE-D3 against r²SCAN+rVV10": {"on_each_member's_sign": {"agree": 3, "disagree": 0}, "on_each_pair's_order": {"agree": 3, "disagree": 0}, "mean_difference": 0.583, "mean_absolute_difference_as_percent_of_the_mean_size": 35.0, "mean_absolute_difference_in_changes_between_members_as_percent_of_their_mean_size": 74.5}, "HSE06-D3 against r²SCAN+rVV10": {"on_each_member's_sign": {"agree": 3, "disagree": 0}, "on_each_pair's_order": {"agree": 2, "disagree": 0, "too_close_to_tell": 1}, "mean_difference": -0.287, "mean_absolute_difference_as_percent_of_the_mean_size": 17.2, "mean_absolute_difference_in_changes_between_members_as_percent_of_their_mean_size": 39.2}, "ωB97M-V against r²SCAN+rVV10": {"on_each_member's_sign": {"agree": 3, "disagree": 0}, "on_each_pair's_order": {"agree": 3, "disagree": 0}, "mean_difference": 0.0233, "mean_absolute_difference_as_percent_of_the_mean_size": 1.4, "mean_absolute_difference_in_changes_between_members_as_percent_of_their_mean_size": 7.8}}}]}